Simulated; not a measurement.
{"formula": "Bi2MgHfO6", "space_group": "R3", "property": "phonon spectrum", "method": {"name": "harmonic phonons by finite displacements in r²SCAN", "program": "The DFT code for the forces and phonopy 4.13 for the interpolation, with our own scripts for the force constants and sums", "known_error": "In our tests of r²SCAN on insulators without moments, the highest optical frequency at Γ, without any longitudinal shift, was typically 1.3% from the measured one (91 crystals) and the entropy at 298 K 1.2% (62), with nine in ten within about 6 and 4%, but one soft polar mode was 30% too low."}, "notes": ["The force constants are from frozen waves at 4 distinct wavevectors, on a superlattice that is at least 11 Å across.", "The LO–TO splitting is from Born charges and ε∞ found by perturbation theory with r²SCAN.", "The optical frequencies at Γ are without the shift of the longitudinal modes.", "The sums over the modes are given whether or not the crystal survives to each temperature, and leave out anharmonicity and thermal expansion.", "An instability between the calculated wavevectors could be missed, as could a weak one to a uniform strain.", "The Debye temperature is that of a Debye spectrum with the same mean frequency, and can lie far from the usual one, which rests on the sound waves.", "The dispersion's lines are in the reciprocal axes of the conventional cell, and run from Γ up to the wave that doubles the primitive cell. A point with * is interpolated, which is least sure for the lowest branches, and can make a real mode imaginary. At ζ = 0 the longitudinal modes have their shift for that direction.", "Wavevectors q are in the reciprocal axes of the conventional cell.", "The vibrations are calculated without spin–orbit coupling, which can shift them with such heavy atoms.", "The remaining notes are on the crystal's structure and ground state.", "With spin–orbit coupling a gap in r²SCAN is usually too narrow, so it needn't be nearer the real one than the gap without."], "structure": {"cell": {"a": 5.723, "c": 14.336}, "sites": [["Bi", "3a", 0, 0, 0], ["Bi", "3a", 0, 0, 0.4974], ["Mg", "3a", 0, 0, 0.7142], ["Hf", "3a", 0, 0, 0.2148], ["O", "9b", 0.0991, 0.3613, 0.7781], ["O", "9b", 0.1048, 0.7502, 0.2783]], "relaxed_in": "r²SCAN", "starting_structure": "a guess, made by putting other elements into a known structure and scaling its cell"}, "values": {"has_imaginary_modes": false, "highest_frequency_cm-1": 697, "optical_frequencies_at_gamma_cm-1": [72, 72, 106, 127, 127, 146, 215, 219, 219, 268, 271, 271, 306, 320, 320, 325, 343, 343, 374, 374, 472, 482, 482, 530, 530, 534, 696], "highest_longitudinal_frequency_at_gamma_cm-1": 697, "frequencies_at_zone_boundary_cm-1": {"q = (1/2, 0, 1/2)": [47, 49, 69, 74, 84, 92, 138, 140, 172, 191, 206, 251, 266, 269, 289, 292, 316, 327, 332, 341, 378, 394, 437, 463, 474, 512, 527, 552, 631, 681], "q = (0, 1/2, 1)": [50, 57, 68, 73, 86, 111, 129, 132, 150, 169, 208, 233, 258, 270, 282, 288, 311, 318, 344, 365, 380, 388, 466, 476, 484, 508, 526, 543, 624, 674], "q = (0, 0, 3/2)": [51, 51, 65, 65, 89, 96, 152, 152, 170, 211, 211, 247, 252, 265, 265, 292, 307, 307, 362, 362, 386, 386, 465, 465, 471, 527, 539, 539, 600, 689]}, "dispersion_cm-1": {"(ζ, 0, 0)": {"ζ = 0": [0, 0, 0, 72, 83, 106, 127, 146, 150, 215, 219, 251, 268, 271, 297, 306, 320, 325, 335, 343, 371, 374, 453, 472, 482, 488, 530, 534, 624, 696], "ζ = 3/4*": [40, 63, 67, 76, 87, 94, 134, 149, 171, 203, 222, 229, 252, 266, 287, 293, 310, 319, 341, 358, 372, 389, 458, 469, 487, 498, 538, 548, 610, 685], "ζ = 3/2": [50, 57, 68, 73, 86, 111, 129, 132, 150, 169, 208, 233, 258, 270, 282, 288, 311, 318, 344, 365, 380, 388, 466, 476, 484, 508, 526, 543, 624, 674]}, "(ζ, ζ, 0)": {"ζ = 0": [0, 0, 0, 72, 83, 106, 127, 146, 150, 215, 219, 251, 268, 271, 297, 306, 320, 325, 335, 343, 371, 374, 453, 472, 482, 488, 530, 534, 624, 696], "ζ = 1/3*": [58, 60, 67, 75, 84, 93, 131, 148, 169, 193, 206, 239, 250, 272, 281, 300, 315, 332, 336, 356, 370, 389, 442, 456, 481, 516, 522, 554, 632, 675], "ζ = 1/2": [50, 57, 68, 73, 86, 111, 129, 132, 150, 169, 208, 233, 258, 270, 282, 288, 311, 318, 344, 365, 380, 388, 466, 476, 484, 508, 526, 543, 624, 674]}, "(0, 0, ζ)": {"ζ = 0": [0, 0, 0, 72, 72, 107, 127, 127, 171, 219, 219, 236, 268, 271, 271, 315, 320, 320, 343, 343, 374, 374, 461, 482, 482, 515, 530, 530, 580, 697], "ζ = 3/4*": [29, 35, 70, 72, 75, 101, 134, 138, 168, 194, 239, 242, 255, 260, 278, 305, 309, 317, 343, 357, 369, 393, 467, 472, 474, 521, 531, 540, 589, 694], "ζ = 3/2": [51, 51, 65, 65, 89, 96, 152, 152, 170, 211, 211, 247, 252, 265, 265, 292, 307, 307, 362, 362, 386, 386, 465, 465, 471, 527, 539, 539, 600, 689]}}, "density_of_states": {"bin_width_cm-1": 40, "percent_of_modes": [1, 13, 6, 7, 6, 6, 8, 10, 8, 7, 0, 8, 6, 7, 0, 3, 1, 2]}, "mean_frequency_cm-1": 300, "mean_frequency_by_element_cm-1": {"Bi": 100, "Mg": 311, "Hf": 158, "O": 388}, "debye_temperature_of_the_mean_frequency_K": 575, "widest_gap_cm-1": 43, "branch_groups": [{"branches": 6, "range_cm-1": [0, 111], "kinetic_energy_percent": {"Bi": 78, "Hf": 14}}, {"branches": 16, "range_cm-1": [122, 394], "kinetic_energy_percent": {"O": 63, "Mg": 17, "Hf": 13}}, {"branches": 6, "range_cm-1": [437, 554], "kinetic_energy_percent": {"O": 95}}, {"branches": 1, "range_cm-1": [580, 634], "kinetic_energy_percent": {"O": 94}}, {"branches": 1, "range_cm-1": [673, 697], "kinetic_energy_percent": {"O": 98}}], "zero_point_energy_meV_per_atom": 55.7, "vibrational_free_energy_meV_per_atom": {"50 K": 55, "100 K": 53, "200 K": 40, "298 K": 19, "600 K": -83, "1000 K": -275}, "vibrational_entropy_J_per_K_mol_atoms": {"50 K": 2.7, "100 K": 7.5, "200 K": 16.6, "298 K": 24.1, "600 K": 39.7, "1000 K": 52.0}, "isochoric_heat_capacity_J_per_K_mol_atoms": {"50 K": 4.6, "100 K": 9.6, "200 K": 16.9, "298 K": 20.4, "600 K": 23.6, "1000 K": 24.4}, "isochoric_specific_heat_at_298_K_J_per_g_K": 0.284, "mean_on_site_force_constant_N_per_m": {"Bi": 184, "Mg": 148, "Hf": 381, "O": 163}, "rms_displacement_along_one_axis_at_298_K_Å": {"Bi": 0.088, "Mg": 0.082, "Hf": 0.074, "O": 0.093}, "rms_displacement_along_one_axis_at_0_K_Å": {"Bi": 0.033, "Mg": 0.05, "Hf": 0.029, "O": 0.058}, "rms_displacement_by_axis_at_298_K_Å": {"Bi": {"c": 0.081, "perpendicular to c": 0.092}, "Mg": {"c": 0.085, "perpendicular to c": 0.08}, "Hf": {"c": 0.075, "perpendicular to c": 0.073}, "O": {"c": 0.093, "perpendicular to c": 0.094}}}, "ground_state": {"method": "r²SCAN", "program": "dft", "energy_above_hull_meV_per_atom": 39, "magnetic_order": "none"}, "notes_on_the_results": {"notes": ["The zone's boundary is listed only where a wave doubles the cell. The softest mode there has 62% of its kinetic energy on Bi, 24% on Hf and 13% on O, and moves the atoms mostly perpendicular to c. O moves furthest.", "The remaining notes are on the crystal's structure and ground state.", "Without spin–orbit coupling, a wide gap in r²SCAN of an oxide of Bi is typically within about 10% of the measured edge of absorption."]}, "run_times": {"this_property": ["r²SCAN single point, 93 runs: from 6 s (10 atoms, 4×4×4 k-mesh) to 28 s (20 atoms, 32 k-points) on 4 vCPUs (AMD EPYC), summing to 28 min.", "r²SCAN DFPT permittivity and Born charges with their ground state (10 atoms, 4×4×4 k-mesh, further k-points of its own for the field's response): 10 s on 16 vCPUs (AMD EPYC).", "phonopy, phonon spectrum and thermal properties from given force constants (10 atoms): 6 s on 4 vCPUs (Intel Xeon).", "phonopy, phonon density of states from given force constants (10 atoms): 4 s on 4 vCPUs (Intel Xeon).", "phonopy, phonon dispersion from given force constants (10 atoms): 1 s on 4 vCPUs (Intel Xeon).", "Together these used 1.9 vCPU-hours."]}}